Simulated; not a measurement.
{"material": "P2₁2₁2₁ BaSiO₃(001) on P6₃/mmc InSe(0001)", "family": "junctions of semiconductors and insulators", "design": {"substrate": "InSe", "film": "BaSiO3", "fit": 1}, "method": "One abrupt interface between two stoichiometric slabs in vacuum, at 0 K, with the film strained to the substrate. Indices are on the axes of each space group's standard setting. Each crystal was relaxed beforehand in r²SCAN+rVV10 in VASP. The learned potential PET-MAD ranked its faces and endings, and with D3 chose the arrangement, and but for magnetic metals and some other magnets set the film's thinning and inner displacements and each slab's far face, which DFT holds as they are. r²SCAN+rVV10 in our DFT code (PAW, 480 eV, dipole correction) relaxed up to 6 Å on each side of the interface, and the same atoms of each slab alone, for up to three pairs of endings. The values are those of the pair with the highest work of separation less the cost of its two cuts, which is the potential's less what the bare slabs gain in DFT. Band edges are those of the unstrained bulk crystals in HSE06, plus any spin–orbit shift from r²SCAN in VASP, lined up by the atoms' potentials in each slab's middle, and followed to the interface along any field there.", "check_against_measurements": {"summary": "The valence offsets were compared with published measurements on 103 pairs, whatever face was measured, and the conduction offsets on 40, many of them derived from measured gaps. They were 0.91 and 0.93 eV off (root mean square). Half of the valence offsets were within 0.38 eV, but 19 missed by over 1 eV, and the worst by 3.9 eV. Sorted afterwards, those with a face that is said to be made neutral by a partly filled plane, or with a warning of a field, did no better than predicting no change, and those with a gap of over 6 eV were about 1.2 eV off. The work and the dipole are unchecked. About a fifth of the library was added after this comparison: most of its magnets, ordered alloys and semimetals, every crystal of over 24 atoms, and those with Pr, Nd or a noble gas.", "properties": {"valence offset": {"bar": "missed, with a mean error in a change of 0.92 eV, against a bar of 0.35 and 1.76 for predicting no change", "least_change_taken_as_resolved": "0.95 eV"}, "conduction offset": {"bar": "missed, with a mean error in a change of 0.70 eV, against a bar of 0.35 and 1.42 for predicting no change", "least_change_taken_as_resolved": "0.95 eV"}}}, "warnings": ["Nothing tests how far the two crystals would react in time, or whether this interface could be grown. Other faces, endings or oxygen contents can give very different values."], "substrate": {"formula": "InSe", "space_group": "P6_3/mmc", "lattice_lengths_A": [4.026, 4.026, 16.911], "face": "(0001)", "cells_in_the_ending": 1, "outer_planes_before_relaxing": "Se, In at 1.3 Å", "on_the_relaxed_bare_face": "each element's outermost atom lies at a depth of 0.0 Å for Se and 1.3 Å for In", "hse06_gap_eV": 1.12, "r2scan_rvv10_gap_without_spin_orbit_coupling_eV": 0.81, "spin_orbit_coupling_included": true, "bare_ionisation_energy_eV": 5.69, "bare_electron_affinity_eV": 4.57}, "film": {"formula": "BaSiO3", "space_group": "P2_12_12_1", "lattice_lengths_A": [4.569, 5.577, 12.419], "face": "(001)", "cells_in_the_ending": 1, "outer_planes_before_relaxing": "O, Ba at 0.3 Å, SiO at 1.0 Å, O at 1.5 Å", "on_the_relaxed_bare_face": "each element's outermost atom lies at a depth of 0.0 Å for O, 0.3 Å for Ba and 1.2 Å for Si", "note": "The lattice lengths are the unstrained crystal's, and the bare levels the strained film's.", "hse06_gap_eV": 6.46, "r2scan_rvv10_gap_without_spin_orbit_coupling_eV": 5.34, "spin_orbit_coupling_included": true, "bare_ionisation_energy_eV": 6.21, "bare_electron_affinity_eV": -0.25}, "fit": "4 cells of BaSiO₃(001) on 7 of InSe(0001), with [210] along [5-4-10], in 98.2 Å² and 204 atoms; the film is strained by +0.9% and −4.5% in the plane and +1.9% along its normal", "values": {"valence_offset_eV": -0.94, "conduction_offset_eV": 4.4, "work_of_separation_J_per_m2": 0.29, "shortest_distance_across_A": 3.18, "interface_dipole_eV": -0.42, "alignment": "straddling (type I), with the lower conduction edge in InSe and the higher valence edge in InSe"}, "standard_errors": {}, "definitions": {"valence_offset_eV": "The film's valence edge less the substrate's.", "conduction_offset_eV": "The film's conduction edge less the substrate's.", "work_of_separation_J_per_m2": "The energy to part the interface into two relaxed slabs, with the film still strained.", "shortest_distance_across_A": "The shortest distance between an atom of the substrate and one of the film.", "interface_dipole_eV": "How far joining raises the film's levels against the substrate's, from where a common vacuum level puts them."}, "search": ["the learned potential PET-MAD, with D3's dispersion, relaxed 32 placings, and has a work of separation of 0.35 J/m² for this one", "InSe ends, before relaxing and in one cell of its face, in Se, In at 1.3 Å", "BaSiO₃ ends, before relaxing and in one cell of its face, in O, Ba at 0.3 Å, SiO at 1.0 Å, O at 1.5 Å", "BaSiO₃ is chiral, and the search may have laid it in either hand"], "other_endings": [], "bonding": "shortest distance across 3.18 Å (O–Se, the film's atom first); contacts within 1.17 times their covalent radii and 0.7 Å of both atoms' shortest: Ba–Se 7.1 per nm² at 3.48–3.91 Å", "structure": {"cell_A": [[-2.013, 10.459, 0.0], [-8.051, -6.973, 0.0], [0.0, 0.0, 56.0]], "symbols": "Se In In Se Se In In Se Se In In Se Se In In Se Se In In Se Se In In Se Se In In Se Se In In Se Se In In Se Se In In Se Se In In Se Se In In Se Se In In Se Se In In Se Se In In Se Se In In Se Se In In Se Se In In Se Se In In Se Se In In Se Se In In Se O Ba O Si O O Si O Ba O O Ba O Si O O Si O Ba O O Ba O Si O O Si O Ba O O Ba O Si O O Si O Ba O O Ba O Si O O Si O Ba O O Ba O Si O O Si O Ba O O Ba O Si O O Si O Ba O O Ba O Si O O Si O Ba O O Ba O Si O O Si O Ba O O Ba O Si O O Si O Ba O O Ba O Si O O Si O Ba O O Ba O Si O O Si O Ba O", "substrate_atoms": 84, "positions_from_the_learned_potential_A": [[-6.03, -1.16, 7.08], [-4.02, -2.32, 8.35], [-4.03, -2.32, 11.15], [-6.04, -1.16, 12.42], [-4.03, -2.32, 15.54], [-6.04, -1.16, 16.81], [-6.04, -1.16, 19.6], [-4.03, -2.32, 20.87], [-6.04, -1.16, 24.0], [-4.02, -2.32, 25.25], [-4.0, -2.35, 28.04], [-6.04, -1.15, 29.23], [-8.04, 2.33, 7.08], [-6.03, 1.17, 8.35], [-6.04, 1.16, 11.15], [-8.05, 2.32, 12.42], [-6.04, 1.16, 15.54], [-8.05, 2.32, 16.81], [-8.05, 2.32, 19.6], [-6.04, 1.16, 20.87], [-8.05, 2.32, 24.0], [-6.03, 1.17, 25.23], [-6.0, 1.18, 27.99], [-8.03, 2.34, 29.26], [-4.02, 2.33, 7.08], [-2.01, 1.17, 8.35], [-2.01, 1.16, 11.15], [-4.03, 2.32, 12.42], [-2.01, 1.16, 15.54], [-4.03, 2.32, 16.81], [-4.03, 2.32, 19.6], [-2.01, 1.16, 20.87], [-4.03, 2.32, 24.0], [-2.02, 1.16, 25.3], [-2.02, 1.13, 28.13], [-4.04, 2.28, 29.41], [-6.03, 5.82, 7.08], [-4.02, 4.66, 8.35], [-4.03, 4.65, 11.15], [-6.04, 5.81, 12.42], [-4.03, 4.65, 15.54], [-6.04, 5.81, 16.81], [-6.04, 5.81, 19.6], [-4.03, 4.65, 20.87], [-6.04, 5.81, 24.0], [-4.03, 4.64, 25.29], [-4.03, 4.61, 28.11], [-6.06, 5.8, 29.32], [-8.04, -4.64, 7.08], [-8.05, 4.66, 8.35], [-8.05, 4.65, 11.15], [-8.05, -4.65, 12.42], [-8.05, 4.65, 15.54], [-8.05, -4.65, 16.81], [-8.05, -4.65, 19.6], [-8.05, 4.65, 20.87], [-8.05, -4.65, 24.0], [-8.05, 4.66, 25.23], [-8.06, 4.66, 28.0], [-8.04, -4.66, 29.34], [-2.01, 5.82, 7.08], [-8.05, -2.32, 8.35], [-8.05, -2.32, 11.15], [-2.01, 5.81, 12.42], [-8.05, -2.32, 15.54], [-2.01, 5.81, 16.81], [-2.01, 5.81, 19.6], [-8.05, -2.32, 20.87], [-2.01, 5.81, 24.0], [-8.06, -2.32, 25.25], [-8.07, -2.34, 28.04], [-2.01, 5.78, 29.36], [-2.01, -1.16, 7.08], [-2.01, 8.14, 8.35], [-2.01, 8.13, 11.15], [-2.01, -1.16, 12.42], [-2.01, 8.13, 15.54], [-2.01, -1.16, 16.81], [-2.01, -1.16, 19.6], [-2.01, 8.13, 20.87], [-2.01, -1.16, 24.0], [-2.02, 8.13, 25.27], [-2.02, 8.11, 28.08], [-2.01, -1.22, 29.39], [-3.25, 8.68, 48.92], [-3.85, -1.09, 48.59], [-5.32, 6.91, 47.96], [-2.27, 9.15, 47.77], [-2.24, 0.91, 47.38], [-3.05, 9.35, 46.29], [-2.18, 0.05, 45.95], [-3.57, -0.74, 45.8], [-4.89, 7.18, 45.06], [-1.68, 0.91, 44.7], [-4.19, 7.9, 42.63], [-2.49, 0.33, 42.3], [-2.09, 9.76, 41.62], [-5.13, 7.51, 41.41], [-4.11, -1.66, 41.03], [-4.3, 7.32, 39.97], [-4.19, -0.83, 39.58], [-2.81, -0.07, 39.35], [-2.48, 9.46, 38.71], [-4.76, -1.69, 38.36], [-3.18, 8.76, 36.31], [-3.9, -1.13, 35.92], [-5.32, 6.89, 35.22], [-2.27, 9.13, 35.06], [-2.29, 0.86, 34.72], [-3.11, 9.3, 33.63], [-2.21, 0.05, 33.24], [-3.59, -0.74, 33.07], [-4.91, 7.14, 32.39], [-1.63, 0.95, 32.08], [-7.28, 5.2, 48.92], [-7.88, -4.58, 48.59], [-9.35, 3.43, 47.96], [-6.29, 5.66, 47.77], [-6.26, -2.58, 47.38], [-7.08, 5.86, 46.29], [-6.21, -3.43, 45.95], [-7.59, -4.22, 45.8], [-8.92, 3.69, 45.06], [-5.7, -2.58, 44.7], [-8.21, 4.42, 42.63], [-6.52, -3.15, 42.3], [-6.12, 6.27, 41.62], [-9.16, 4.02, 41.41], [-8.14, -5.15, 41.03], [-8.33, 3.83, 39.97], [-8.21, -4.32, 39.58], [-6.83, -3.56, 39.35], [-6.51, 5.98, 38.71], [-0.74, 1.8, 38.36], [-7.2, 5.25, 36.32], [-7.93, -4.61, 35.92], [-9.34, 3.41, 35.21], [-6.29, 5.64, 35.07], [-6.3, -2.63, 34.73], [-7.14, 5.81, 33.65], [-6.23, -3.44, 33.25], [-7.62, -4.22, 33.1], [-8.96, 3.66, 32.38], [-5.64, -2.55, 32.09], [-8.28, -1.77, 48.92], [-2.85, 5.88, 48.59], [-2.3, 3.43, 47.96], [-7.3, -1.31, 47.77], [-9.28, 0.91, 47.38], [-8.09, -1.11, 46.29], [-9.23, 0.05, 45.95], [-2.56, 6.23, 45.8], [-1.87, 3.69, 45.06], [-8.72, 0.91, 44.7], [-1.17, 4.42, 42.63], [-1.49, 7.3, 42.3], [-7.13, -0.7, 41.62], [-2.11, 4.02, 41.41], [-3.1, 5.31, 41.03], [-1.29, 3.83, 39.97], [-3.18, 6.14, 39.58], [-1.8, 6.9, 39.35], [-7.52, -1.0, 38.71], [-3.75, 5.28, 38.36], [-8.22, -1.71, 36.32], [-2.9, 5.84, 35.92], [-2.29, 3.41, 35.2], [-7.3, -1.33, 35.07], [-9.33, 0.86, 34.73], [-8.14, -1.16, 33.65], [-9.26, 0.04, 33.25], [-2.59, 6.22, 33.11], [-1.9, 3.64, 32.36], [-8.69, 0.93, 32.09], [-4.26, 1.71, 48.92], [-6.87, 2.4, 48.59], [-6.33, -0.06, 47.96], [-3.28, 2.18, 47.77], [-5.26, 4.39, 47.38], [-4.06, 2.38, 46.29], [-5.2, 3.54, 45.95], [-6.59, 2.75, 45.8], [-5.9, 0.21, 45.06], [-4.7, 4.39, 44.7], [-5.19, 0.93, 42.63], [-5.51, 3.82, 42.3], [-3.1, 2.79, 41.62], [-6.14, 0.53, 41.41], [-7.13, 1.82, 41.03], [-5.31, 0.35, 39.97], [-7.21, 2.65, 39.58], [-5.83, 3.42, 39.35], [-3.49, 2.49, 38.71], [-7.78, 1.8, 38.36], [-4.19, 1.78, 36.31], [-6.92, 2.36, 35.92], [-6.32, -0.07, 35.23], [-3.27, 2.16, 35.06], [-5.3, 4.34, 34.72], [-4.12, 2.32, 33.63], [-5.22, 3.54, 33.24], [-6.61, 2.76, 33.06], [-5.93, 0.18, 32.4], [-4.63, 4.43, 32.08]], "relaxed_positions_A": [[-6.03, -1.16, 7.08], [-4.02, -2.32, 8.35], [-4.03, -2.32, 11.15], [-6.04, -1.16, 12.42], [-4.03, -2.32, 15.54], [-6.04, -1.16, 16.81], [-6.04, -1.16, 19.6], [-4.03, -2.32, 20.87], [-6.04, -1.16, 24.0], [-4.02, -2.32, 25.26], [-4.0, -2.34, 28.04], [-6.04, -1.15, 29.23], [-8.04, 2.33, 7.08], [-6.03, 1.17, 8.35], [-6.04, 1.16, 11.15], [-8.05, 2.32, 12.42], [-6.04, 1.16, 15.54], [-8.05, 2.32, 16.81], [-8.05, 2.32, 19.6], [-6.04, 1.16, 20.87], [-8.05, 2.32, 24.0], [-6.03, 1.17, 25.23], [-6.01, 1.17, 27.99], [-8.03, 2.34, 29.26], [-4.02, 2.33, 7.08], [-2.01, 1.17, 8.35], [-2.01, 1.16, 11.15], [-4.03, 2.32, 12.42], [-2.01, 1.16, 15.54], [-4.03, 2.32, 16.81], [-4.03, 2.32, 19.6], [-2.01, 1.16, 20.87], [-4.03, 2.32, 24.0], [-2.01, 1.16, 25.3], [-2.02, 1.14, 28.12], [-4.04, 2.29, 29.38], [-6.03, 5.82, 7.08], [-4.02, 4.66, 8.35], [-4.03, 4.65, 11.15], [-6.04, 5.81, 12.42], [-4.03, 4.65, 15.54], [-6.04, 5.81, 16.81], [-6.04, 5.81, 19.6], [-4.03, 4.65, 20.87], [-6.04, 5.81, 24.0], [-4.03, 4.64, 25.29], [-4.04, 4.62, 28.11], [-6.07, 5.8, 29.31], [-8.04, -4.64, 7.08], [-8.05, 4.66, 8.35], [-8.05, 4.65, 11.15], [-8.05, -4.65, 12.42], [-8.05, 4.65, 15.54], [-8.05, -4.65, 16.81], [-8.05, -4.65, 19.6], [-8.05, 4.65, 20.87], [-8.05, -4.65, 24.0], [-8.05, 4.66, 25.24], [-8.06, 4.66, 28.0], [-8.04, -4.65, 29.33], [-2.01, 5.82, 7.08], [-8.05, -2.32, 8.35], [-8.05, -2.32, 11.15], [-2.01, 5.81, 12.42], [-8.05, -2.32, 15.54], [-2.01, 5.81, 16.81], [-2.01, 5.81, 19.6], [-8.05, -2.32, 20.87], [-2.01, 5.81, 24.0], [-8.06, -2.33, 25.25], [-8.07, -2.34, 28.04], [-2.01, 5.79, 29.35], [-2.01, -1.16, 7.08], [-2.01, 8.14, 8.35], [-2.01, 8.13, 11.15], [-2.01, -1.16, 12.42], [-2.01, 8.13, 15.54], [-2.01, -1.16, 16.81], [-2.01, -1.16, 19.6], [-2.01, 8.13, 20.87], [-2.01, -1.16, 24.0], [-2.02, 8.13, 25.28], [-2.02, 8.12, 28.08], [-2.01, -1.2, 29.37], [-3.28, 8.69, 48.9], [-3.88, -1.09, 48.57], [-5.35, 6.92, 47.94], [-2.3, 9.15, 47.75], [-2.27, 0.91, 47.35], [-3.08, 9.35, 46.27], [-2.21, 0.06, 45.92], [-3.6, -0.74, 45.78], [-4.92, 7.18, 45.04], [-1.71, 0.91, 44.68], [-4.22, 7.91, 42.61], [-2.52, 0.34, 42.27], [-2.12, 9.76, 41.6], [-5.16, 7.51, 41.39], [-4.14, -1.66, 41.0], [-4.33, 7.32, 39.95], [-4.22, -0.83, 39.56], [-2.84, -0.07, 39.33], [-2.51, 9.47, 38.69], [-4.79, -1.69, 38.34], [-3.19, 8.75, 36.27], [-3.89, -1.12, 35.93], [-5.31, 6.9, 35.19], [-2.27, 9.13, 35.03], [-2.28, 0.86, 34.67], [-3.1, 9.31, 33.59], [-2.21, 0.05, 33.2], [-3.59, -0.75, 33.05], [-4.91, 7.15, 32.43], [-1.64, 0.94, 32.03], [-7.31, 5.2, 48.9], [-7.91, -4.57, 48.57], [-9.38, 3.43, 47.94], [-6.32, 5.67, 47.75], [-6.29, -2.57, 47.35], [-7.11, 5.86, 46.27], [-6.24, -3.43, 45.92], [-7.62, -4.22, 45.78], [-8.95, 3.7, 45.04], [-5.73, -2.58, 44.68], [-8.24, 4.42, 42.61], [-6.55, -3.15, 42.27], [-6.15, 6.27, 41.6], [-9.19, 4.02, 41.39], [-8.17, -5.15, 41.0], [-8.36, 3.84, 39.95], [-8.24, -4.31, 39.56], [-6.86, -3.55, 39.33], [-6.54, 5.98, 38.69], [-0.76, 1.8, 38.34], [-7.21, 5.24, 36.28], [-7.92, -4.6, 35.93], [-9.34, 3.42, 35.18], [-6.29, 5.64, 35.04], [-6.3, -2.63, 34.69], [-7.13, 5.81, 33.61], [-6.23, -3.45, 33.22], [-7.62, -4.23, 33.07], [-8.95, 3.68, 32.42], [-5.65, -2.56, 32.05], [-8.31, -1.77, 48.9], [-2.88, 5.89, 48.57], [-2.33, 3.43, 47.94], [-7.33, -1.31, 47.75], [-9.31, 0.91, 47.35], [-8.12, -1.11, 46.27], [-9.26, 0.06, 45.92], [-2.59, 6.24, 45.78], [-1.9, 3.7, 45.04], [-8.75, 0.91, 44.68], [-1.2, 4.42, 42.61], [-1.52, 7.31, 42.27], [-7.16, -0.7, 41.6], [-2.14, 4.02, 41.39], [-3.13, 5.31, 41.0], [-1.31, 3.84, 39.95], [-3.21, 6.14, 39.56], [-1.83, 6.91, 39.33], [-7.54, -0.99, 38.69], [-3.78, 5.29, 38.34], [-8.22, -1.72, 36.28], [-2.89, 5.85, 35.93], [-2.29, 3.42, 35.17], [-7.3, -1.33, 35.04], [-9.32, 0.86, 34.69], [-8.13, -1.16, 33.61], [-9.26, 0.04, 33.22], [-2.59, 6.21, 33.09], [-1.9, 3.66, 32.4], [-8.69, 0.92, 32.04], [-4.29, 1.72, 48.9], [-6.9, 2.4, 48.57], [-6.36, -0.06, 47.94], [-3.3, 2.18, 47.75], [-5.28, 4.4, 47.35], [-4.09, 2.38, 46.27], [-5.23, 3.54, 45.92], [-6.62, 2.75, 45.78], [-5.93, 0.21, 45.04], [-4.72, 4.4, 44.68], [-5.22, 0.93, 42.61], [-5.54, 3.82, 42.27], [-3.13, 2.79, 41.6], [-6.17, 0.54, 41.39], [-7.16, 1.83, 41.0], [-5.34, 0.35, 39.95], [-7.24, 2.66, 39.56], [-5.86, 3.42, 39.33], [-3.52, 2.49, 38.69], [-7.81, 1.8, 38.34], [-4.19, 1.77, 36.27], [-6.92, 2.37, 35.93], [-6.32, -0.07, 35.19], [-3.27, 2.16, 35.02], [-5.29, 4.35, 34.68], [-4.11, 2.33, 33.59], [-5.22, 3.54, 33.2], [-6.61, 2.75, 33.03], [-5.93, 0.19, 32.44], [-4.63, 4.43, 32.03]], "largest_force_eV_per_A": 0.048}, "run_times": ["structure search with the learned potential PET-MAD and D3 (204 atoms): 468 s on 16 vCPUs (AMD EPYC).", "r²SCAN+rVV10 potentials and edges of a bulk crystal in our DFT code, 2 runs (8 to 20 atoms): 8 to 14 s each on 16 vCPUs (AMD EPYC, Intel Xeon).", "HSE06 band edges of a bulk crystal in our DFT code, 2 runs (8 to 20 atoms): 12 to 14 s each on 16 vCPUs (AMD EPYC, Intel Xeon).", "r²SCAN+rVV10 relaxation of a slab in our DFT code, 3 runs (84 to 204 atoms): 145 to 1,365 s each on 16 vCPUs (Intel Xeon).", "r²SCAN+rVV10 single point of a slab in our DFT code, 3 runs (84 to 204 atoms): 57 to 330 s each on 16 vCPUs (Intel Xeon)."]}